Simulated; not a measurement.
{"formula": "LaNiCu", "space_group": "Pmma", "property": "orbital make-up of the electronic states", "method": {"name": "r²SCAN, with Löwdin's projections of the states", "program": "our DFT code", "known_error": "In our tests on 61 crystals, our DFT code and VASP agreed within 0.05 eV on a centre and 1 point on a share nine times in ten, but another choice of orbitals often changes a share by 10 to 60% of itself, and typically moves a centre by 0.1 eV, or by 0.3 for an early metal's d and 0.7 for a metal's p."}, "notes": ["Our DFT code projects the states on free atoms' orbitals, made orthogonal by Löwdin's method, and our own script averages over energy, so counts and shares are approximate.", "A shell's centre is the mean energy of the middle 80% of its filled states, over all its element's atoms, and its marks are the means around their 10% and 90% points. Its count includes its share of the bonds, so a formally empty shell has one too.", "Energies are from the Fermi level, and states are counted down to −12 eV, or −17 for La 5d. A shell may have gaps between its marks, so its centre is a mean and needn't be a level. Weight in a distant band can pull a mark far out, and the centre too.", "Densities of states are of both spins, and are converged to about 5%, except beside narrow peaks and in dips. Those at the Fermi level are averaged over about 0.1 eV, so beside a steep edge they take in its tail.", "The rest of the states lies in shells that aren't named, such as most elements' outer s, or in no orbital, as between the atoms. Most metals' empty p shells aren't projected on, so their neighbours' counts and shares take in part of that weight.", "The d shell of La is wide enough to take in part of the neighbours' states, so its weight in the filled states and at the Fermi level can be too high.", "The f shell of La is empty in the free atom, so its count is mixed in from other states, and its weight in the filled states and at the Fermi level depends much on the projection."], "values": {"filled_shells": {"La 5d": {"electrons_per_atom": 2.3, "centre_eV": -2.41, "lower_mark_eV": -4.5, "upper_mark_eV": -0.4}, "La 4f": {"electrons_per_atom": 0.2, "centre_eV": -1.9, "lower_mark_eV": -3.5, "upper_mark_eV": -0.4}, "Ni 3d": {"electrons_per_atom": 8.9, "centre_eV": -1.79, "lower_mark_eV": -2.9, "upper_mark_eV": -0.7}, "Cu 3d": {"electrons_per_atom": 9.7, "centre_eV": -3.17, "lower_mark_eV": -3.8, "upper_mark_eV": -2.2}}, "states_at_the_fermi_level_per_eV_per_atom": 0.68, "mean_states_per_eV_per_atom_in_ranges_from_the_fermi_level": {"−1.5 to 0 eV": 1.1, "−0.3 to 0 eV": 0.55, "0 to 0.3 eV": 0.78, "0 to 1.5 eV": 0.97}, "shares_at_the_fermi_level_percent": {"La 5d": 45, "Ni 3d": 22, "Cu 3d": 4, "La 4f": 4, "the rest": 24}, "states_at_the_fermi_level_per_eV_per_atom_of_its_element": {"La 5d": 0.92, "La 4f": 0.077, "Ni 3d": 0.45, "Cu 3d": 0.084}}, "structure": {"cell": {"a": 4.138, "b": 3.94, "c": 7.315}, "sites": [["La", "2e", 0.25, 0, 0.2338], ["Ni", "2f", 0.25, 0.5, 0.9205], ["Cu", "2f", 0.25, 0.5, 0.5894]], "relaxed_in": "r²SCAN", "starting_structure": "a guess, made by putting other elements into another crystal's structure, and relaxing or resizing it with learned potentials"}, "ground_state": {"method": "r²SCAN", "program": "our DFT code", "energy_above_hull_meV_per_atom": 6, "magnetic_order": "none"}, "notes_on_the_results": {"notes": ["Within 1.5 eV of the Fermi level the density of states, per eV and atom and averaged over about 0.1 eV, is highest (2.38) at −1.45 eV. Within 1.5 eV of the Fermi level it is lowest (0.51) at −0.15 eV."]}, "run_times": {"this_property": ["Our DFT code, r²SCAN single point with density of states (6 atoms, 405 k-points, 2,448-point k-mesh for the density of states): 17 s on 16 vCPUs (AMD EPYC)."]}}